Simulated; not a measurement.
{"material": "R-3 ZnPtF₆(01-12) on I4₁22 CdAs₂(100)", "family": "junctions of semiconductors and insulators", "design": {"substrate": "CdAs2", "film": "ZnPtF6", "fit": 1}, "method": "One abrupt interface between two stoichiometric slabs in vacuum, at 0 K, with the film strained to the substrate. Indices are on the axes of each space group's standard setting. Each crystal was relaxed beforehand in r²SCAN+rVV10 in VASP. The learned potential PET-MAD ranked its faces and endings, and with D3 chose the arrangement, and but for magnetic metals and some other magnets set the film's thinning and inner displacements and each slab's far face, which DFT holds as they are. r²SCAN+rVV10 in our DFT code (PAW, 480 eV, dipole correction) relaxed up to 6 Å on each side of the interface, and the same atoms of each slab alone, for up to three pairs of endings. The values are those of the pair with the highest work of separation less the cost of its two cuts, which is the potential's less what the bare slabs gain in DFT. Band edges are those of the unstrained bulk crystals in HSE06, plus any spin–orbit shift from r²SCAN in VASP, lined up by the atoms' potentials in each slab's middle, and followed to the interface along any field there.", "check_against_measurements": {"summary": "The valence offsets were compared with published measurements on 103 pairs, whatever face was measured, and the conduction offsets on 40, many of them derived from measured gaps. They were 0.91 and 0.93 eV off (root mean square). Half of the valence offsets were within 0.38 eV, but 19 missed by over 1 eV, and the worst by 3.9 eV. Sorted afterwards, those with a face that is said to be made neutral by a partly filled plane, or with a warning of a field, did no better than predicting no change, and those with a gap of over 6 eV were about 1.2 eV off. The work and the dipole are unchecked. About a fifth of the library was added after this comparison: most of its magnets, ordered alloys and semimetals, every crystal of over 24 atoms, and those with Pr, Nd or a noble gas.", "properties": {"valence offset": {"bar": "missed, with a mean error in a change of 0.92 eV, against a bar of 0.35 and 1.76 for predicting no change", "least_change_taken_as_resolved": "0.95 eV"}, "conduction offset": {"bar": "missed, with a mean error in a change of 0.70 eV, against a bar of 0.35 and 1.42 for predicting no change", "least_change_taken_as_resolved": "0.95 eV"}}}, "known_limit": "Our DFT code often warns that a k-mesh, which is shifted off Γ, lacks the crystal's symmetry. For 107 bulk crystals with that warning, the HSE06 gaps were within 0.1 eV of VASP's. Its effect on the slabs is untested.", "warnings": ["Nothing tests how far the two crystals would react in time, or whether this interface could be grown. Other faces, endings or oxygen contents can give very different values."], "caution": "Some of these results are doubtful; see the notes after them.", "substrate": {"formula": "CdAs2", "space_group": "I4_122", "lattice_lengths_A": [7.997, 7.997, 4.701], "face": "(100)", "cells_in_the_ending": 1, "outer_planes_before_relaxing": "Cd, As at 0.5 Å, As₂ at 2.0 Å (the cut goes through a plane of Cd₂, and leaves it partly filled, with Cd)", "on_the_relaxed_bare_face": "each element's outermost atom lies at a depth of 0.0 Å for Cd and 0.1 Å for As", "hse06_gap_eV": 0.91, "r2scan_rvv10_gap_without_spin_orbit_coupling_eV": 0.6, "spin_orbit_coupling_included": true, "bare_ionisation_energy_eV": 4.5, "bare_electron_affinity_eV": 3.59}, "film": {"formula": "ZnPtF6", "space_group": "R-3", "lattice_lengths_A": [4.885, 4.885, 13.763], "face": "(01-12)", "cells_in_the_ending": 1, "outer_planes_before_relaxing": "F, F₂ at 1.2 Å, ZnPt at 1.8 Å, F₂ at 2.4 Å (the cut goes through a plane of F₂, and leaves it partly filled, with F)", "on_the_relaxed_bare_face": "each element's outermost atom lies at a depth of 0.0 Å for F, 1.7 Å for Pt and 1.9 Å for Zn", "note": "The lattice lengths are the unstrained crystal's, and the bare levels the strained film's.", "hse06_gap_eV": 4.27, "r2scan_rvv10_gap_without_spin_orbit_coupling_eV": 2.73, "spin_orbit_coupling_included": true, "bare_ionisation_energy_eV": 10.26, "bare_electron_affinity_eV": 6.0}, "fit": "3 cells of ZnPtF₆(01-12) on 2 of CdAs₂(100), with [2-1-10] along [001], in 75.2 Å² and 192 atoms; the film is strained by −1.0% and −3.8% in the plane and +0.9% along its normal", "values": {"valence_offset_eV": -3.63, "conduction_offset_eV": -0.27, "work_of_separation_J_per_m2": 0.36, "shortest_distance_across_A": 2.24, "interface_dipole_eV": 2.14, "alignment": "staggered (type II), with the lower conduction edge in ZnPtF₆ and the higher valence edge in CdAs₂"}, "standard_errors": {"valence_offset_eV": 0.2, "conduction_offset_eV": 0.2, "interface_dipole_eV": 0.2}, "definitions": {"valence_offset_eV": "The film's valence edge less the substrate's.", "conduction_offset_eV": "The film's conduction edge less the substrate's.", "work_of_separation_J_per_m2": "The energy to part the interface into two relaxed slabs, with the film still strained.", "shortest_distance_across_A": "The shortest distance between an atom of the substrate and one of the film.", "interface_dipole_eV": "How far joining raises the film's levels against the substrate's, from where a common vacuum level puts them.", "standard_errors": "Rough allowances for tied endings, a field in a slab, charge in r²SCAN's bands or a semimetal's gap on the k-mesh. They aren't statistical, and leave out the method's own error."}, "search": ["the learned potential PET-MAD, with D3's dispersion, relaxed 32 placings, and has a work of separation of 1.02 J/m² for this one", "CdAs₂ ends, before relaxing and in one cell of its face, in Cd, As at 0.5 Å, As₂ at 2.0 Å (the cut goes through a plane of Cd₂, and leaves it partly filled, with Cd)", "ZnPtF₆ ends, before relaxing and in one cell of its face, in F, F₂ at 1.2 Å, ZnPt at 1.8 Å, F₂ at 2.4 Å (the cut goes through a plane of F₂, and leaves it partly filled, with F)"], "other_endings": [], "bonding": "shortest distance across 2.24 Å (F–Cd, the film's atom first); contacts within 1.17 times their covalent radii and 0.7 Å of both atoms' shortest: F–Cd 2.7 per nm² at 2.24–2.32 Å", "structure": {"cell_A": [[4.701, 0.0, 0.0], [0.0, 15.994, 0.0], [0.0, 0.0, 57.6]], "symbols": "Cd As As As As Cd Cd As As As As Cd Cd As As As As Cd Cd As As As As Cd Cd As As As As Cd Cd As As As As Cd Cd As As As As Cd Cd As As As As Cd Cd As As As As Cd Cd As As As As Cd Cd As As As As Cd Cd As As As As Cd F F F Zn Pt F F F F F F Zn Pt F F F F F F Zn Pt F F F F F F Zn Pt F F F F F F Zn Pt F F F F F F Zn Pt F F F F F F Zn Pt F F F F F F Zn Pt F F F F F F Zn Pt F F F F F F Zn Pt F F F F F F Zn Pt F F F F F F Zn Pt F F F F F F Zn Pt F F F F F F Zn Pt F F F F F F Zn Pt F F F", "substrate_atoms": 72, "positions_from_the_learned_potential_A": [[0.08, 0.51, 7.04], [1.99, 2.21, 7.13], [0.59, 3.61, 8.56], [2.85, 0.55, 8.74], [4.16, 2.1, 10.13], [2.3, 4.06, 10.55], [1.09, 0.09, 10.82], [4.11, 5.99, 11.18], [2.94, 7.51, 12.68], [0.59, 4.48, 12.68], [1.76, 6.0, 14.19], [4.7, 0.0, 14.67], [3.53, 4.0, 14.67], [1.76, 2.0, 15.16], [0.59, 3.51, 16.67], [2.94, 0.48, 16.67], [4.11, 2.0, 18.19], [2.35, 4.0, 18.67], [1.18, 0.0, 18.67], [4.11, 6.0, 19.16], [2.94, 7.51, 20.67], [0.59, 4.48, 20.67], [1.76, 6.0, 22.19], [4.7, 0.0, 22.67], [3.53, 4.0, 22.67], [1.76, 2.0, 23.16], [0.59, 3.51, 24.67], [2.94, 0.48, 24.67], [4.12, 1.99, 26.16], [2.31, 3.98, 26.77], [1.25, 15.99, 26.84], [4.02, 6.02, 27.17], [2.88, 7.67, 28.57], [0.51, 4.54, 28.71], [1.53, 6.31, 30.04], [3.69, 5.47, 31.05], [0.08, 8.5, 7.04], [1.99, 10.2, 7.13], [0.59, 11.6, 8.56], [2.85, 8.55, 8.74], [4.16, 10.09, 10.13], [2.3, 12.06, 10.55], [1.09, 8.09, 10.82], [4.11, 13.99, 11.18], [2.94, 15.51, 12.68], [0.59, 12.48, 12.68], [1.76, 13.99, 14.19], [4.7, 8.0, 14.67], [3.53, 12.0, 14.67], [1.76, 10.0, 15.16], [0.59, 11.51, 16.67], [2.94, 8.48, 16.67], [4.11, 10.0, 18.19], [2.35, 12.0, 18.67], [1.18, 8.0, 18.67], [4.11, 13.99, 19.16], [2.94, 15.51, 20.67], [0.59, 12.48, 20.67], [1.76, 13.99, 22.19], [4.7, 8.0, 22.67], [3.53, 12.0, 22.67], [1.76, 10.0, 23.16], [0.59, 11.51, 24.67], [2.94, 8.48, 24.67], [4.11, 10.0, 26.15], [2.38, 12.0, 26.71], [1.12, 7.97, 26.66], [4.2, 13.93, 27.21], [3.09, 15.48, 28.71], [0.69, 12.45, 28.75], [1.84, 14.04, 30.17], [3.73, 12.41, 31.0], [3.37, 6.71, 50.56], [0.96, 11.31, 49.44], [0.18, 8.65, 49.47], [1.66, 9.67, 48.65], [4.1, 6.97, 48.84], [3.34, 10.62, 48.24], [2.53, 7.96, 48.26], [0.16, 7.27, 47.02], [0.92, 9.94, 46.85], [3.3, 9.23, 45.76], [2.48, 6.54, 45.73], [4.12, 7.51, 45.15], [1.75, 10.18, 45.1], [1.0, 8.51, 44.5], [0.17, 11.11, 44.48], [2.53, 10.41, 43.34], [3.32, 7.76, 43.26], [0.98, 7.05, 42.11], [0.15, 9.66, 42.1], [1.75, 10.66, 41.48], [4.1, 7.99, 41.48], [3.35, 6.32, 40.86], [2.52, 8.92, 40.85], [0.18, 8.22, 39.7], [0.97, 10.9, 39.62], [3.33, 10.19, 38.47], [2.5, 7.47, 38.46], [4.12, 8.46, 37.96], [1.74, 11.12, 37.85], [0.95, 9.44, 37.16], [0.21, 6.83, 37.15], [2.56, 11.26, 36.05], [3.28, 8.0, 34.56], [0.87, 7.96, 33.24], [4.68, 10.46, 34.44], [1.64, 11.52, 34.39], [3.98, 9.15, 33.12], [3.29, 7.82, 31.9], [2.35, 10.25, 33.01], [4.6, 10.41, 31.71], [3.37, 1.37, 50.56], [0.96, 5.98, 49.44], [0.18, 3.32, 49.47], [1.66, 4.34, 48.65], [4.1, 1.64, 48.84], [3.34, 5.28, 48.24], [2.53, 2.63, 48.26], [0.16, 1.94, 47.02], [0.92, 4.61, 46.85], [3.3, 3.9, 45.76], [2.48, 1.21, 45.73], [4.12, 2.18, 45.15], [1.75, 4.85, 45.1], [1.0, 3.18, 44.5], [0.17, 5.78, 44.48], [2.53, 5.08, 43.34], [3.32, 2.43, 43.26], [0.98, 1.72, 42.11], [0.15, 4.33, 42.1], [1.75, 5.32, 41.48], [4.1, 2.66, 41.48], [3.35, 0.99, 40.86], [2.52, 3.59, 40.85], [0.18, 2.89, 39.7], [0.97, 5.57, 39.62], [3.33, 4.86, 38.47], [2.5, 2.14, 38.46], [4.1, 3.12, 37.87], [1.74, 5.8, 37.85], [0.98, 4.13, 37.19], [0.2, 1.44, 37.17], [2.55, 6.12, 36.09], [3.3, 3.5, 35.88], [0.86, 2.74, 34.68], [0.17, 5.52, 34.68], [1.77, 6.65, 34.41], [4.05, 3.83, 34.12], [3.18, 2.17, 33.48], [2.6, 5.04, 33.45], [0.12, 4.14, 32.33], [3.37, 12.04, 50.56], [0.96, 0.65, 49.44], [0.18, 13.98, 49.47], [1.66, 15.0, 48.65], [4.1, 12.3, 48.84], [3.34, 15.95, 48.24], [2.53, 13.29, 48.26], [0.16, 12.6, 47.02], [0.92, 15.27, 46.85], [3.3, 14.56, 45.76], [2.48, 11.87, 45.73], [4.12, 12.84, 45.15], [1.75, 15.52, 45.1], [1.0, 13.84, 44.5], [0.17, 0.45, 44.48], [2.53, 15.74, 43.34], [3.32, 13.09, 43.26], [0.98, 12.39, 42.11], [0.15, 14.99, 42.1], [1.75, 15.99, 41.48], [4.1, 13.32, 41.48], [3.35, 11.65, 40.86], [2.52, 14.25, 40.85], [0.18, 13.55, 39.7], [0.97, 0.24, 39.62], [3.33, 15.52, 38.47], [2.5, 12.8, 38.46], [4.11, 13.81, 37.86], [1.75, 0.47, 37.86], [1.0, 14.78, 37.19], [0.19, 12.09, 37.16], [2.58, 0.75, 36.1], [3.29, 14.12, 35.93], [0.82, 13.27, 34.65], [0.06, 0.03, 34.58], [1.78, 1.02, 34.39], [3.96, 14.31, 34.1], [3.14, 12.6, 33.49], [2.42, 15.37, 33.48], [4.59, 14.32, 32.25]], "relaxed_positions_A": [[0.08, 0.51, 7.04], [1.99, 2.21, 7.13], [0.59, 3.61, 8.56], [2.85, 0.55, 8.74], [4.16, 2.1, 10.13], [2.3, 4.06, 10.55], [1.09, 0.09, 10.82], [4.11, 5.99, 11.18], [2.94, 7.51, 12.68], [0.59, 4.48, 12.68], [1.76, 6.0, 14.19], [4.7, 0.0, 14.67], [3.53, 4.0, 14.67], [1.76, 2.0, 15.16], [0.59, 3.51, 16.67], [2.94, 0.48, 16.67], [4.11, 2.0, 18.19], [2.35, 4.0, 18.67], [1.18, 0.0, 18.67], [4.11, 6.0, 19.16], [2.94, 7.51, 20.67], [0.59, 4.48, 20.67], [1.76, 6.0, 22.19], [4.7, 0.0, 22.67], [3.53, 4.0, 22.67], [1.76, 2.0, 23.16], [0.59, 3.51, 24.67], [2.94, 0.48, 24.67], [4.12, 1.99, 26.19], [2.32, 3.99, 26.72], [1.26, 16.01, 26.84], [4.01, 6.03, 27.2], [2.92, 7.72, 28.62], [0.55, 4.6, 28.76], [1.46, 6.45, 30.09], [3.55, 5.2, 30.87], [0.08, 8.5, 7.04], [1.99, 10.2, 7.13], [0.59, 11.6, 8.56], [2.85, 8.55, 8.74], [4.16, 10.09, 10.13], [2.3, 12.06, 10.55], [1.09, 8.09, 10.82], [4.11, 13.99, 11.18], [2.94, 15.51, 12.68], [0.59, 12.48, 12.68], [1.76, 13.99, 14.19], [4.7, 8.0, 14.67], [3.53, 12.0, 14.67], [1.76, 10.0, 15.16], [0.59, 11.51, 16.67], [2.94, 8.48, 16.67], [4.11, 10.0, 18.19], [2.35, 12.0, 18.67], [1.18, 8.0, 18.67], [4.11, 13.99, 19.16], [2.94, 15.51, 20.67], [0.59, 12.48, 20.67], [1.76, 13.99, 22.19], [4.7, 8.0, 22.67], [3.53, 12.0, 22.67], [1.76, 10.0, 23.16], [0.59, 11.51, 24.67], [2.94, 8.48, 24.67], [4.11, 10.0, 26.17], [2.4, 12.03, 26.61], [1.14, 8.0, 26.68], [4.17, 13.95, 27.24], [3.05, 15.49, 28.78], [0.69, 12.39, 28.71], [1.79, 13.97, 30.2], [3.69, 12.29, 30.82], [3.34, 6.73, 50.47], [0.93, 11.34, 49.35], [0.15, 8.68, 49.38], [1.63, 9.69, 48.55], [4.07, 7.0, 48.75], [3.31, 10.64, 48.15], [2.5, 7.99, 48.16], [0.13, 7.3, 46.93], [0.88, 9.97, 46.76], [3.27, 9.26, 45.66], [2.45, 6.56, 45.64], [4.08, 7.54, 45.05], [1.71, 10.21, 45.01], [0.97, 8.54, 44.4], [0.14, 11.14, 44.39], [2.5, 10.44, 43.25], [3.29, 7.79, 43.16], [0.95, 7.08, 42.02], [0.12, 9.69, 42.01], [1.72, 10.68, 41.39], [4.07, 8.02, 41.39], [3.32, 6.35, 40.77], [2.49, 8.95, 40.75], [0.15, 8.24, 39.61], [0.94, 10.93, 39.53], [3.3, 10.22, 38.38], [2.47, 7.5, 38.37], [4.09, 8.49, 37.83], [1.7, 11.14, 37.74], [0.91, 9.44, 37.06], [0.15, 6.84, 37.08], [2.51, 11.26, 35.95], [3.24, 8.11, 34.67], [0.86, 8.04, 33.34], [4.69, 10.56, 34.37], [1.66, 11.57, 34.23], [3.95, 9.17, 33.15], [3.23, 7.73, 32.09], [2.31, 10.27, 32.93], [4.58, 10.32, 31.66], [3.34, 1.4, 50.47], [0.93, 6.0, 49.35], [0.15, 3.35, 49.38], [1.63, 4.36, 48.55], [4.07, 1.67, 48.75], [3.31, 5.31, 48.15], [2.5, 2.66, 48.16], [0.13, 1.97, 46.93], [0.88, 4.64, 46.76], [3.27, 3.93, 45.66], [2.45, 1.23, 45.64], [4.08, 2.21, 45.05], [1.71, 4.88, 45.01], [0.97, 3.21, 44.4], [0.14, 5.81, 44.39], [2.5, 5.11, 43.25], [3.29, 2.46, 43.16], [0.95, 1.75, 42.02], [0.12, 4.36, 42.01], [1.72, 5.35, 41.39], [4.07, 2.69, 41.39], [3.32, 1.01, 40.77], [2.49, 3.62, 40.75], [0.15, 2.91, 39.61], [0.94, 5.59, 39.53], [3.3, 4.89, 38.38], [2.47, 2.16, 38.37], [4.06, 3.17, 37.72], [1.71, 5.83, 37.75], [0.99, 4.14, 37.13], [0.17, 1.45, 37.13], [2.51, 6.12, 36.01], [3.35, 3.53, 35.85], [0.93, 2.67, 34.67], [0.26, 5.54, 34.58], [1.91, 6.64, 34.19], [4.11, 3.82, 34.05], [3.24, 2.14, 33.41], [2.66, 5.08, 33.27], [0.15, 4.04, 32.26], [3.34, 12.06, 50.47], [0.93, 0.67, 49.35], [0.15, 14.01, 49.38], [1.63, 15.02, 48.55], [4.07, 12.33, 48.75], [3.31, 15.97, 48.15], [2.5, 13.32, 48.16], [0.13, 12.63, 46.93], [0.88, 15.3, 46.76], [3.27, 14.59, 45.66], [2.45, 11.9, 45.64], [4.08, 12.87, 45.05], [1.71, 15.54, 45.01], [0.97, 13.87, 44.4], [0.14, 0.48, 44.39], [2.5, 15.77, 43.25], [3.29, 13.12, 43.16], [0.95, 12.41, 42.02], [0.12, 15.02, 42.01], [1.72, 16.01, 41.39], [4.07, 13.35, 41.39], [3.32, 11.68, 40.77], [2.49, 14.28, 40.75], [0.15, 13.58, 39.61], [0.94, 0.26, 39.53], [3.3, 15.55, 38.38], [2.47, 12.83, 38.37], [4.05, 13.82, 37.72], [1.73, 0.49, 37.77], [0.98, 14.81, 37.15], [0.15, 12.09, 37.08], [2.56, 0.75, 36.04], [3.28, 14.1, 35.88], [0.86, 13.29, 34.62], [0.12, 0.03, 34.56], [1.83, 1.03, 34.25], [4.0, 14.32, 34.03], [3.17, 12.64, 33.38], [2.47, 15.39, 33.39], [4.7, 14.39, 32.23]], "largest_force_eV_per_A": 0.074}, "notes_on_the_results": {"warnings": ["CdAs₂'s bare levels, and so the dipole, are those of its partly filled plane, and may be far from a real surface's. So may the line-up, where the crystals hardly bond.", "ZnPtF₆'s bare levels, and so the dipole, are those of its partly filled plane, and may be far from a real surface's. So may the line-up, where the crystals hardly bond.", "In r²SCAN's narrower gaps the two crystals' bands overlap, so charge that passes between them may make the offsets too small.", "The joined cell has rearranged, moving an atom of Cd in CdAs₂ by 1.2 Å and an atom of F in ZnPtF₆ by 1.5 Å, and another search could end elsewhere."]}, "run_times": ["structure search with the learned potential PET-MAD and D3 (192 atoms): 546 s on 16 vCPUs (Intel Xeon).", "r²SCAN+rVV10 potentials and edges of a bulk crystal in our DFT code, 2 runs (6 to 8 atoms): 7 s each on 16 vCPUs (AMD EPYC).", "HSE06 band edges of a bulk crystal in our DFT code, 2 runs (6 to 8 atoms): 16 to 24 s each on 16 vCPUs (AMD EPYC, Intel Xeon).", "r²SCAN+rVV10 relaxation of a slab in our DFT code, 3 runs (72 to 192 atoms): 110 to 2,189 s each on 16 vCPUs (AMD EPYC, Intel Xeon).", "r²SCAN+rVV10 single point of a slab in our DFT code, 3 runs (72 to 192 atoms): 139 to 637 s each on 16 vCPUs (Intel Xeon)."]}